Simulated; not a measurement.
{"material": "P6₃/mmc Ti₂AlN(0001) on C2/m GaTe(20-1)", "family": "metals on semiconductors and insulators", "design": {"substrate": "GaTe", "film": "Ti2AlN", "fit": 1}, "method": "One abrupt interface between two stoichiometric slabs in vacuum, at 0 K, with the film strained to the substrate. Indices are on the axes of each space group's standard setting. Each crystal was relaxed beforehand in r²SCAN+rVV10 in VASP. The learned potential PET-MAD ranked its faces and endings, and with D3 chose the arrangement, and but for magnetic metals and some other magnets set the film's thinning and inner displacements and each slab's far face, which DFT holds as they are. r²SCAN+rVV10 in our DFT code (PAW, 480 eV, dipole correction) relaxed up to 6 Å on each side of the interface, and the same atoms of each slab alone, for up to three pairs of endings. The values are those of the pair with the highest work of separation less the cost of its two cuts, which is the potential's less what the bare slabs gain in DFT. Band edges are those of the unstrained bulk crystals in HSE06, plus any spin–orbit shift from r²SCAN in VASP, lined up by the atoms' potentials in each slab's middle, and followed to the interface along any field there.", "check_against_measurements": {"summary": "The barriers were compared with published measurements on 249 pairs, whatever face was measured and with a pair's two barriers related by its measured gap, and were 0.45 eV off for electrons and 0.53 for holes (root mean square), with the largest misses on wide gaps. Their differences between two substrates under one metal beat predicting none, though for electrons only narrowly without the gaps of over 5 eV, but those between two metals on one substrate didn't: they were 0.44 eV off against 0.38, though 70% of those measured at 0.2 eV or more had the right sign. The works were compared with those of 62 pairs, mostly from liquid drops on ceramics or glass and then raised by 28% (the median by which the solid metals' calculated surface energies exceed their liquids' measured surface tensions), and were 0.76 J/m² too high on average, most of all on nitrides, SiC and diamond, and their differences were worse than predicting none (1.04 against 0.54 J/m²). The dipole is unchecked. Where two metals' barriers were calculated to differ by 0.65 eV or more, the measured difference was typically a third of that, so a ranking of metals is the calculation's, and may not hold in real contacts. The 25 electron barriers that were calculated at 0.6 eV or less, with 1.5 eV or more for holes, were 0.5 eV too low on average. About a fifth of the library was added after this comparison: most of its magnets, ordered alloys and semimetals, every crystal of over 24 atoms, and those with Pr, Nd or a noble gas. Eleven electron barriers with those metals, seven of them Cr's, were then 0.77 eV off, or 0.43 without Cr on BN, which was 2.2 eV too low. Three more were stopped unfinished.", "properties": {"electron barrier": {"bar": "missed, with an error in a change of substrate of 0.63 eV, against a bar of 0.40 and 1.31 for predicting no change", "least_change_taken_as_resolved": "0.65 eV"}, "hole barrier": {"bar": "missed, with an error in a change of substrate of 0.80 eV, against a bar of 0.40 and 1.71 for predicting no change", "least_change_taken_as_resolved": "0.8 eV"}}, "failed": {"a barrier's change between two metals on one substrate": "an error of 0.44 eV, against a bar of 0.40 and 0.38 for predicting no change", "work of separation": "an error in a change of 1.04 J/m², against a bar of 0.45 and 0.54 for predicting no change"}}, "known_limit": "Against measurements of liquid metals on crystals with a gap, this method's works of separation did worse than predicting no change. They are those of ideal, clean faces, and can be many times the measured ones, above all on diamond, SiC and nitrides. Our DFT code often warns that a k-mesh, which is shifted off Γ, lacks the crystal's symmetry. For 107 bulk crystals with that warning, the HSE06 gaps were within 0.1 eV of VASP's. Its effect on the slabs is untested.", "warnings": ["Nothing tests how far the two crystals would react in time, or whether this interface could be grown. Other faces, endings or oxygen contents can give very different values."], "caution": "Some of these results are doubtful; see the notes after them.", "substrate": {"formula": "GaTe", "space_group": "C2/m", "lattice_lengths_A": [17.613, 4.071, 10.493], "face": "(20-1)", "cells_in_the_ending": 1, "outer_planes_before_relaxing": "Te, Te₂ at 0.8 Å, Ga₂ at 1.5 Å, Ga at 2.4 Å", "on_the_relaxed_bare_face": "each element's outermost atom lies at a depth of 0.0 Å for Te and 1.3 Å for Ga", "hse06_gap_eV": 1.65, "r2scan_rvv10_gap_without_spin_orbit_coupling_eV": 1.33, "spin_orbit_coupling_included": true, "bare_ionisation_energy_eV": 5.04, "bare_electron_affinity_eV": 3.39}, "film": {"formula": "Ti2AlN", "space_group": "P6_3/mmc", "lattice_lengths_A": [2.975, 2.975, 13.605], "face": "(0001)", "cells_in_the_ending": 1, "outer_planes_before_relaxing": "Ti, N at 1.2 Å, Ti at 2.3 Å", "on_the_relaxed_bare_face": "each element's outermost atom lies at a depth of 0.0 Å for Ti, 1.1 Å for N and 4.5 Å for Al", "note": "The lattice lengths are the unstrained crystal's, and the bare levels the strained film's.", "bare_work_function_eV": 4.91}, "fit": "12 cells of Ti₂AlN(0001) on 2 of GaTe(20-1), with [5-4-10] along [010], in 96.4 Å² and 168 atoms; the film is strained by +4.0% and +0.8% in the plane and −1.2% along its normal", "values": {"electron_barrier_eV": 1.14, "hole_barrier_eV": 0.51, "work_of_separation_J_per_m2": 2.13, "shortest_distance_across_A": 2.58, "interface_dipole_eV": 0.38}, "standard_errors": {}, "definitions": {"electron_barrier_eV": "The substrate's conduction edge less the Fermi level.", "hole_barrier_eV": "The Fermi level less the substrate's valence edge.", "work_of_separation_J_per_m2": "The energy to part the interface into two relaxed slabs, with the film still strained.", "shortest_distance_across_A": "The shortest distance between an atom of the substrate and one of the film.", "interface_dipole_eV": "How far joining raises the film's levels against the substrate's, from where a common vacuum level puts them."}, "search": ["the learned potential PET-MAD, with D3's dispersion, relaxed 32 placings of 2 pairs of endings, and has a work of separation of 2.39 J/m² for this one", "GaTe ends, before relaxing and in one cell of its face, in Te, Te₂ at 0.8 Å, Ga₂ at 1.5 Å, Ga at 2.4 Å", "Ti₂AlN ends, before relaxing and in one cell of its face, in Ti, N at 1.2 Å, Ti at 2.3 Å"], "other_endings": [], "bonding": "shortest distance across 2.58 Å (Ti–Te, the film's atom first); contacts within 1.17 times their covalent radii and 0.7 Å of both atoms' shortest: Ti–Te 18.7 per nm² at 2.58–3.32 Å, Ti–Ga 10.4 per nm² at 2.61–3.09 Å", "structure": {"cell_A": [[-8.142, 0.0, 0.0], [2.036, -11.842, 0.0], [0.0, 0.0, 46.08]], "symbols": "Te Te Te Ga Ga Ga Ga Ga Ga Te Te Te Te Te Te Ga Ga Ga Ga Ga Ga Te Te Te Te Te Te Ga Ga Ga Ga Ga Ga Te Te Te Te Te Te Ga Ga Ga Ga Ga Ga Te Te Te Te Te Te Ga Ga Ga Ga Ga Ga Te Te Te Te Te Te Ga Ga Ga Ga Ga Ga Te Te Te Al Ti N Ti Al Ti N Ti Al Ti N Ti Al Ti N Ti Al Ti N Ti Al Ti N Ti Al Ti N Ti Al Ti N Ti Al Ti N Ti Al Ti N Ti Al Ti N Ti Al Ti N Ti Al Ti N Ti Al Ti N Ti Al Ti N Ti Al Ti N Ti Al Ti N Ti Al Ti N Ti Al Ti N Ti Al Ti N Ti Al Ti N Ti Al Ti N Ti Al Ti N Ti Al Ti N Ti", "substrate_atoms": 72, "positions_from_the_learned_potential_A": [[-6.11, -2.72, 6.65], [-6.11, -10.89, 7.37], [-0.0, -6.37, 7.47], [-0.0, -1.63, 8.0], [-6.11, -4.82, 8.26], [-0.01, -10.27, 9.0], [-0.0, -7.94, 9.67], [0.0, -1.55, 10.41], [-6.11, -4.72, 10.68], [-6.11, -0.01, 11.18], [-6.11, -7.31, 11.3], [-0.0, -3.64, 12.03], [-6.11, -10.0, 14.18], [-0.0, -6.33, 14.92], [-6.11, -1.79, 15.04], [-0.0, -8.92, 15.53], [0.0, -0.24, 15.81], [-6.11, -5.72, 16.55], [-6.11, -3.38, 17.21], [-0.0, -8.85, 17.95], [0.0, -0.17, 18.23], [-6.11, -7.3, 18.72], [-0.0, -2.76, 18.84], [-0.0, -10.94, 19.57], [0.0, -5.45, 21.73], [-6.11, -1.78, 22.46], [-6.27, -8.91, 21.86], [-6.07, -4.39, 23.26], [-0.03, -7.66, 23.19], [0.0, -0.52, 23.59], [-5.38, -10.07, 24.04], [-5.83, -4.76, 25.8], [-2.57, -9.77, 26.31], [-0.04, -3.06, 26.08], [0.01, -10.88, 26.2], [0.25, -6.81, 25.82], [-2.04, -2.72, 6.65], [-2.04, -10.89, 7.37], [-4.07, -6.37, 7.47], [-4.07, -1.63, 8.0], [-2.04, -4.82, 8.26], [-4.08, -10.27, 9.0], [-4.07, -7.94, 9.67], [-4.07, -1.55, 10.41], [-2.04, -4.72, 10.68], [-2.04, -0.01, 11.18], [-2.04, -7.31, 11.3], [-4.07, -3.64, 12.03], [-2.04, -10.0, 14.18], [-4.07, -6.33, 14.92], [-2.04, -1.79, 15.04], [-4.07, -8.92, 15.53], [-4.07, -0.24, 15.81], [-2.04, -5.72, 16.55], [-2.04, -3.38, 17.21], [-4.07, -8.85, 17.95], [-4.07, -0.17, 18.23], [-2.04, -7.3, 18.72], [-4.07, -2.76, 18.84], [-4.07, -10.94, 19.57], [-4.07, -5.45, 21.73], [-2.04, -1.78, 22.46], [-1.99, -8.99, 22.06], [-2.05, -4.44, 23.2], [-4.14, -7.74, 23.03], [-4.05, -0.75, 23.78], [-2.95, -10.39, 24.05], [-2.17, -4.75, 25.69], [-5.92, -8.97, 26.12], [-3.68, -2.3, 26.07], [-6.78, -0.17, 26.35], [-3.71, -7.02, 25.93], [-0.94, -4.93, 39.43], [-2.09, -3.6, 37.22], [-2.71, -5.25, 36.08], [-0.96, -4.92, 34.95], [-2.1, -3.6, 32.76], [-0.98, -4.93, 30.5], [-2.71, -5.25, 29.35], [-2.05, -3.58, 28.17], [-1.45, -1.97, 39.43], [-2.6, -0.64, 37.22], [-3.22, -2.29, 36.08], [-1.47, -1.96, 34.95], [-2.61, -0.64, 32.76], [-1.49, -1.98, 30.56], [-3.24, -2.32, 29.44], [-2.62, -0.68, 28.3], [-6.71, -2.95, 39.43], [-7.86, -1.63, 37.22], [-0.34, -3.27, 36.08], [-6.73, -2.94, 34.95], [0.27, -1.62, 32.76], [-6.74, -2.96, 30.58], [-0.35, -3.29, 29.45], [-7.86, -1.63, 28.39], [-3.83, -3.94, 39.43], [-4.97, -2.62, 37.22], [-5.6, -4.26, 36.08], [-3.84, -3.93, 34.95], [-4.99, -2.61, 32.76], [-3.83, -3.95, 30.53], [-5.61, -4.26, 29.44], [-5.03, -2.61, 28.35], [0.07, -10.85, 39.43], [-1.07, -9.52, 37.22], [-1.69, -11.17, 36.08], [0.06, -10.84, 34.95], [-1.08, -9.52, 32.76], [0.08, -10.84, 30.59], [-1.65, -11.17, 29.51], [-1.08, -9.56, 28.41], [-5.18, -11.83, 39.43], [-6.33, -10.51, 37.22], [-0.85, -0.31, 36.08], [-5.2, -11.82, 34.95], [1.8, -10.5, 32.76], [-5.21, -11.82, 30.6], [-0.86, -0.32, 29.45], [-6.31, -10.52, 28.31], [-4.34, -0.98, 39.43], [-3.45, -11.5, 37.22], [-6.1, -1.3, 36.08], [-4.35, -0.97, 34.95], [-3.46, -11.49, 32.76], [-4.34, -0.98, 30.6], [-6.11, -1.3, 29.51], [-3.4, -11.45, 28.48], [-0.43, -7.89, 39.43], [-1.58, -6.56, 37.22], [-2.2, -8.21, 36.08], [-0.45, -7.88, 34.95], [-1.59, -6.56, 32.76], [-0.46, -7.85, 30.54], [-2.2, -8.18, 29.43], [-1.6, -6.56, 28.12], [-5.69, -8.87, 39.43], [-6.84, -7.55, 37.22], [0.68, -9.2, 36.08], [-5.71, -8.86, 34.95], [1.29, -7.54, 32.76], [-5.7, -8.84, 30.57], [0.7, -9.19, 29.45], [1.3, -7.58, 28.32], [-2.81, -9.86, 39.43], [-3.95, -8.54, 37.22], [-4.58, -10.18, 36.08], [-2.83, -9.85, 34.95], [-3.97, -8.53, 32.76], [-2.82, -9.82, 30.61], [-4.57, -10.16, 29.48], [-3.93, -8.53, 28.28], [-6.2, -5.91, 39.43], [-7.35, -4.59, 37.22], [0.17, -6.23, 36.08], [-6.22, -5.9, 34.95], [0.78, -4.58, 32.76], [-6.23, -5.9, 30.54], [0.16, -6.23, 29.39], [-7.32, -4.6, 28.26], [-3.32, -6.9, 39.43], [-4.46, -5.58, 37.22], [-5.09, -7.22, 36.08], [-3.33, -6.89, 34.95], [-4.48, -5.57, 32.76], [-3.33, -6.87, 30.52], [-5.09, -7.2, 29.4], [-4.49, -5.56, 28.24]], "relaxed_positions_A": [[-6.11, -2.72, 6.65], [-6.11, -10.89, 7.37], [-0.0, -6.37, 7.47], [-0.0, -1.63, 8.0], [-6.11, -4.82, 8.26], [-0.01, -10.27, 9.0], [-0.0, -7.94, 9.67], [0.0, -1.55, 10.41], [-6.11, -4.72, 10.68], [-6.11, -0.01, 11.18], [-6.11, -7.31, 11.3], [0.0, -3.64, 12.03], [-6.11, -10.0, 14.18], [0.0, -6.33, 14.92], [-6.11, -1.79, 15.04], [0.0, -8.92, 15.53], [0.0, -0.24, 15.81], [-6.11, -5.72, 16.55], [-6.11, -3.38, 17.21], [0.0, -8.85, 17.95], [0.0, -0.17, 18.23], [-6.11, -7.3, 18.72], [0.0, -2.76, 18.84], [0.0, -10.94, 19.57], [0.0, -5.45, 21.73], [-6.11, -1.78, 22.46], [-6.25, -8.9, 21.8], [-6.07, -4.39, 23.27], [-0.01, -7.68, 23.15], [-0.01, -0.52, 23.59], [-5.41, -10.05, 24.01], [-5.87, -4.78, 25.85], [-2.56, -9.66, 26.29], [-0.01, -3.09, 26.12], [-0.03, -10.84, 26.23], [0.23, -6.82, 25.88], [-2.04, -2.72, 6.65], [-2.04, -10.89, 7.37], [-4.07, -6.37, 7.47], [-4.07, -1.63, 8.0], [-2.04, -4.82, 8.26], [-4.08, -10.27, 9.0], [-4.07, -7.94, 9.67], [-4.07, -1.55, 10.41], [-2.04, -4.72, 10.68], [-2.04, -0.01, 11.18], [-2.04, -7.31, 11.3], [-4.07, -3.64, 12.03], [-2.04, -10.0, 14.18], [-4.07, -6.33, 14.92], [-2.04, -1.79, 15.04], [-4.07, -8.92, 15.53], [-4.07, -0.24, 15.81], [-2.04, -5.72, 16.55], [-2.04, -3.38, 17.21], [-4.07, -8.85, 17.95], [-4.07, -0.17, 18.23], [-2.04, -7.3, 18.72], [-4.07, -2.76, 18.84], [-4.07, -10.94, 19.57], [-4.07, -5.45, 21.73], [-2.04, -1.78, 22.46], [-2.0, -8.99, 22.03], [-2.05, -4.45, 23.2], [-4.14, -7.74, 22.98], [-4.07, -0.76, 23.79], [-2.94, -10.37, 24.05], [-2.14, -4.76, 25.73], [-5.89, -8.99, 26.15], [-3.64, -2.29, 26.1], [-6.79, -0.15, 26.35], [-3.74, -7.02, 25.92], [-0.94, -4.92, 39.48], [-2.09, -3.6, 37.27], [-2.71, -5.24, 36.12], [-0.96, -4.91, 34.99], [-2.1, -3.59, 32.81], [-0.97, -4.94, 30.54], [-2.7, -5.25, 29.38], [-2.03, -3.59, 28.2], [-1.45, -1.96, 39.48], [-2.6, -0.64, 37.27], [-3.22, -2.28, 36.12], [-1.47, -1.95, 34.99], [-2.61, -0.63, 32.81], [-1.48, -1.98, 30.58], [-3.23, -2.32, 29.46], [-2.6, -0.68, 28.34], [-6.71, -2.95, 39.48], [-7.86, -1.62, 37.27], [-0.34, -3.27, 36.12], [-6.73, -2.94, 34.99], [0.27, -1.62, 32.81], [-6.73, -2.96, 30.62], [-0.33, -3.31, 29.46], [-7.81, -1.64, 28.42], [-3.83, -3.94, 39.48], [-4.97, -2.61, 37.27], [-5.6, -4.26, 36.12], [-3.84, -3.93, 34.99], [-4.99, -2.6, 32.81], [-3.83, -3.95, 30.56], [-5.59, -4.26, 29.45], [-4.99, -2.62, 28.37], [0.07, -10.84, 39.48], [-1.07, -9.52, 37.27], [-1.69, -11.16, 36.12], [0.06, -10.83, 34.99], [-1.08, -9.51, 32.81], [0.08, -10.83, 30.6], [-1.64, -11.17, 29.51], [-1.05, -9.54, 28.42], [-5.18, -11.83, 39.48], [-6.33, -10.51, 37.27], [-0.85, -0.31, 36.12], [-5.2, -11.82, 34.99], [1.8, -10.5, 32.81], [-5.2, -11.82, 30.62], [-0.84, -0.34, 29.46], [-6.29, -10.53, 28.34], [-4.34, -0.97, 39.48], [-3.45, -11.49, 37.27], [-6.1, -1.3, 36.12], [-4.35, -0.96, 34.99], [-3.46, -11.49, 32.81], [-4.33, -0.97, 30.63], [-6.09, -1.3, 29.52], [-3.38, -11.45, 28.47], [-0.44, -7.88, 39.48], [-1.58, -6.56, 37.27], [-2.2, -8.2, 36.12], [-0.45, -7.87, 34.99], [-1.59, -6.55, 32.81], [-0.45, -7.85, 30.58], [-2.19, -8.17, 29.45], [-1.62, -6.56, 28.18], [-5.69, -8.87, 39.48], [-6.84, -7.55, 37.27], [0.68, -9.19, 36.12], [-5.71, -8.86, 34.99], [1.29, -7.54, 32.81], [-5.69, -8.86, 30.6], [0.72, -9.17, 29.46], [1.32, -7.55, 28.34], [-2.81, -9.86, 39.48], [-3.96, -8.53, 37.27], [-4.58, -10.18, 36.12], [-2.83, -9.85, 34.99], [-3.97, -8.53, 32.81], [-2.82, -9.81, 30.63], [-4.55, -10.16, 29.47], [-3.92, -8.51, 28.28], [-6.2, -5.91, 39.48], [-7.35, -4.59, 37.27], [0.17, -6.23, 36.12], [-6.22, -5.9, 34.99], [0.78, -4.58, 32.81], [-6.21, -5.9, 30.58], [0.16, -6.23, 29.42], [-7.3, -4.62, 28.28], [-3.32, -6.9, 39.48], [-4.46, -5.57, 37.27], [-5.09, -7.22, 36.12], [-3.33, -6.89, 34.99], [-4.48, -5.57, 32.81], [-3.33, -6.88, 30.56], [-5.09, -7.2, 29.41], [-4.48, -5.55, 28.24]], "largest_force_eV_per_A": 0.025}, "notes_on_the_results": {"warnings": ["The joined cell has rearranged, moving an atom of Ga in GaTe by 3.4 Å, and another search could end elsewhere."]}, "run_times": ["structure search with the learned potential PET-MAD and D3 (168 atoms): 255 s on 16 vCPUs (AMD EPYC).", "r²SCAN+rVV10 potentials and edges of a bulk crystal in our DFT code (12 atoms): 12 s on 16 vCPUs (Intel Xeon).", "HSE06 band edges of a bulk crystal in our DFT code (12 atoms): 23 s on 16 vCPUs (Intel Xeon).", "r²SCAN+rVV10 relaxation of a slab in our DFT code, 3 runs (72 to 168 atoms): 58 to 390 s each on 16 vCPUs (AMD EPYC).", "r²SCAN+rVV10 single point of a slab in our DFT code (168 atoms): 396 s on 60 vCPUs (Intel Xeon).", "r²SCAN+rVV10 single point of a slab in our DFT code, 2 runs (72 to 96 atoms): 89 to 106 s each on 16 vCPUs (AMD EPYC)."]}